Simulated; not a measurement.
{"material": "P4₂/mnm SnO₂(100) on P4mm BaTiO₃(110)", "family": "junctions of semiconductors and insulators", "design": {"substrate": "BaTiO3", "film": "SnO2", "fit": 1}, "method": "One abrupt interface between two stoichiometric slabs in vacuum, at 0 K, with the film strained to the substrate. Indices are on the axes of each space group's standard setting. Each crystal was relaxed beforehand in r²SCAN+rVV10 in VASP. The learned potential PET-MAD ranked its faces and endings, and with D3 chose the arrangement, and but for magnetic metals and some other magnets set the film's thinning and inner displacements and each slab's far face, which DFT holds as they are. r²SCAN+rVV10 in our DFT code (PAW, 480 eV, dipole correction) relaxed up to 6 Å on each side of the interface, and the same atoms of each slab alone, for up to three pairs of endings. The values are those of the pair with the highest work of separation less the cost of its two cuts, which is the potential's less what the bare slabs gain in DFT. Band edges are those of the unstrained bulk crystals in HSE06, plus any spin–orbit shift from r²SCAN in VASP, lined up by the atoms' potentials in each slab's middle, and followed to the interface along any field there.", "check_against_measurements": {"summary": "The valence offsets were compared with published measurements on 103 pairs, whatever face was measured, and the conduction offsets on 40, many of them derived from measured gaps. They were 0.91 and 0.93 eV off (root mean square). Half of the valence offsets were within 0.38 eV, but 19 missed by over 1 eV, and the worst by 3.9 eV. Sorted afterwards, those with a face that is said to be made neutral by a partly filled plane, or with a warning of a field, did no better than predicting no change, and those with a gap of over 6 eV were about 1.2 eV off. The work and the dipole are unchecked. About a fifth of the library was added after this comparison: most of its magnets, ordered alloys and semimetals, every crystal of over 24 atoms, and those with Pr, Nd or a noble gas.", "properties": {"valence offset": {"bar": "missed, with a mean error in a change of 0.92 eV, against a bar of 0.35 and 1.76 for predicting no change", "least_change_taken_as_resolved": "0.95 eV"}, "conduction offset": {"bar": "missed, with a mean error in a change of 0.70 eV, against a bar of 0.35 and 1.42 for predicting no change", "least_change_taken_as_resolved": "0.95 eV"}}}, "warnings": ["Nothing tests how far the two crystals would react in time, or whether this interface could be grown. Other faces, endings or oxygen contents can give very different values."], "caution": "Some of these results are doubtful; see the notes after them.", "substrate": {"formula": "BaTiO3", "space_group": "P4mm", "lattice_lengths_A": [3.976, 3.976, 4.038], "face": "(110)", "cells_in_the_ending": 1, "outer_planes_before_relaxing": "O, BaTiO at 1.4 Å, O₂ at 2.8 Å (the cut goes through a plane of O₂, and leaves it partly filled, with O)", "on_the_relaxed_bare_face": "each element's outermost atom lies at a depth of 0.0 Å for O, 1.0 Å for Ba and 1.2 Å for Ti", "hse06_gap_eV": 3.28, "r2scan_rvv10_gap_without_spin_orbit_coupling_eV": 2.21, "spin_orbit_coupling_included": true, "bare_ionisation_energy_eV": 6.91, "bare_electron_affinity_eV": 3.62}, "film": {"formula": "SnO2", "space_group": "P4_2/mnm", "lattice_lengths_A": [4.752, 4.752, 3.205], "face": "(100)", "cells_in_the_ending": 1, "outer_planes_before_relaxing": "O, Sn at 0.9 Å, O at 1.8 Å, O at 2.4 Å", "on_the_relaxed_bare_face": "each element's outermost atom lies at a depth of 0.0 Å for O and 1.0 Å for Sn", "note": "The lattice lengths are the unstrained crystal's, and the bare levels the strained film's.", "hse06_gap_eV": 2.85, "r2scan_rvv10_gap_without_spin_orbit_coupling_eV": 1.75, "spin_orbit_coupling_included": true, "bare_ionisation_energy_eV": 9.12, "bare_electron_affinity_eV": 6.26}, "fit": "3 cells of SnO₂(100) on 2 of BaTiO₃(110), with [01-1] along [1-10], in 45.4 Å² and 142 atoms; the film is strained by +2.5% and −3.0% in the plane and +0.7% along its normal", "values": {"valence_offset_eV": -0.59, "conduction_offset_eV": -1.03, "work_of_separation_J_per_m2": 1.93, "shortest_distance_across_A": 1.93, "interface_dipole_eV": 1.61, "alignment": "staggered (type II), with the lower conduction edge in SnO₂ and the higher valence edge in BaTiO₃"}, "standard_errors": {}, "definitions": {"valence_offset_eV": "The film's valence edge less the substrate's.", "conduction_offset_eV": "The film's conduction edge less the substrate's.", "work_of_separation_J_per_m2": "The energy to part the interface into two relaxed slabs, with the film still strained.", "shortest_distance_across_A": "The shortest distance between an atom of the substrate and one of the film.", "interface_dipole_eV": "How far joining raises the film's levels against the substrate's, from where a common vacuum level puts them."}, "search": ["the learned potential PET-MAD, with D3's dispersion, relaxed 32 placings, and has a work of separation of 1.93 J/m² for this one", "BaTiO₃ ends, before relaxing and in one cell of its face, in O, BaTiO at 1.4 Å, O₂ at 2.8 Å (the cut goes through a plane of O₂, and leaves it partly filled, with O)", "SnO₂ ends, before relaxing and in one cell of its face, in O, Sn at 0.9 Å, O at 1.8 Å, O at 2.4 Å"], "other_endings": [], "bonding": "shortest distance across 1.93 Å (O–Ti, the film's atom first); contacts within 1.17 times their covalent radii and 0.7 Å of both atoms' shortest: O–Ti 4.4 per nm² at 1.93–2.15 Å, Sn–O 6.6 per nm² at 2.03–2.27 Å, O–Ba 6.6 per nm² at 2.43–2.84 Å", "structure": {"cell_A": [[0.0, 5.623, 0.0], [-8.076, 0.0, 0.0], [0.0, 0.0, 51.84]], "symbols": "O Ba Ti O O O Ba Ti O O O Ba Ti O O O Ba Ti O O O Ba Ti O O O Ba Ti O O O Ba Ti O O O Ba Ti O O O Ba Ti O O O Ba Ti O O O Ba Ti O O O Ba Ti O O O Ba Ti O O O Ba Ti O O O Sn O O Sn O O Sn O O Sn O O Sn O O Sn O O Sn O O Sn O O Sn O O Sn O O Sn O O Sn O O Sn O O Sn O O Sn O O Sn O O Sn O O Sn O O Sn O O Sn O O Sn O O Sn O O Sn O O Sn O", "substrate_atoms": 70, "positions_from_the_learned_potential_A": [[-2.06, 1.4, 6.56], [-4.04, 5.62, 7.58], [-1.98, 2.59, 7.82], [-0.07, 2.93, 7.74], [-2.08, 4.35, 9.07], [-2.05, 1.46, 9.23], [-4.02, 2.79, 10.58], [-1.93, 5.54, 10.54], [-0.09, 5.61, 10.53], [-2.06, 1.41, 11.96], [-2.06, 4.22, 11.96], [-4.03, 0.0, 13.37], [-1.95, 2.81, 13.37], [-0.08, 2.81, 13.37], [-2.06, 4.22, 14.77], [-2.06, 1.41, 14.77], [-4.03, 2.81, 16.18], [-1.95, 0.0, 16.18], [-0.08, 0.0, 16.18], [-2.06, 1.41, 17.58], [-2.06, 4.22, 17.58], [-4.03, 0.0, 18.99], [-1.95, 2.81, 18.99], [-0.08, 2.81, 18.99], [-2.08, 4.24, 20.39], [-2.07, 1.44, 20.36], [-3.98, 2.81, 21.78], [-1.93, 5.58, 21.85], [-0.07, 5.61, 21.73], [-1.99, 1.43, 23.21], [-2.02, 4.29, 23.22], [-4.06, 5.61, 24.54], [-2.01, 2.58, 24.85], [-0.18, 2.75, 24.93], [-2.26, 1.16, 25.93], [-6.1, 1.4, 6.56], [-0.0, 5.62, 7.58], [-6.02, 2.59, 7.82], [-4.11, 2.93, 7.74], [-6.12, 4.35, 9.07], [-6.09, 1.46, 9.23], [-8.06, 2.79, 10.58], [-5.97, 5.54, 10.54], [-4.13, 5.61, 10.53], [-6.1, 1.41, 11.96], [-6.1, 4.22, 11.96], [-8.06, 0.0, 13.37], [-5.99, 2.81, 13.37], [-4.12, 2.81, 13.37], [-6.1, 4.22, 14.77], [-6.1, 1.41, 14.77], [-8.06, 2.81, 16.18], [-5.99, 0.0, 16.18], [-4.12, 0.0, 16.18], [-6.1, 1.41, 17.58], [-6.1, 4.22, 17.58], [-8.06, 0.0, 18.99], [-5.99, 2.81, 18.99], [-4.12, 2.81, 18.99], [-6.1, 4.21, 20.38], [-6.1, 1.4, 20.4], [-0.02, 2.78, 21.83], [-6.0, 0.01, 21.77], [-4.15, 0.0, 21.8], [-6.17, 1.33, 23.26], [-6.14, 4.14, 23.17], [-8.03, 5.51, 24.51], [-5.88, 2.85, 24.59], [-4.1, 2.71, 24.41], [-5.75, 1.77, 26.33], [-5.6, 4.86, 45.28], [-4.6, 0.67, 44.27], [-6.58, 0.62, 43.41], [-3.84, 5.25, 42.72], [-4.64, 3.53, 41.84], [-5.45, 1.85, 40.95], [-5.46, 4.66, 40.36], [-4.64, 0.72, 39.46], [-6.5, 0.52, 38.54], [-3.81, 5.2, 37.99], [-4.64, 3.53, 37.07], [-5.46, 1.86, 36.15], [-5.46, 4.67, 35.59], [-4.64, 0.72, 34.67], [-6.5, 0.52, 33.76], [-3.81, 5.2, 33.2], [-4.64, 3.53, 32.28], [-5.44, 1.85, 31.36], [-5.43, 4.63, 30.77], [-4.62, 0.7, 29.89], [-6.48, 0.51, 29.07], [-3.87, 5.25, 28.27], [-4.66, 3.5, 27.38], [-5.73, 4.27, 25.85], [-2.91, 1.11, 45.28], [-1.91, 2.54, 44.27], [-3.89, 2.49, 43.41], [-1.15, 1.5, 42.72], [-1.95, 5.41, 41.84], [-2.76, 3.72, 40.95], [-2.77, 0.91, 40.36], [-1.95, 2.59, 39.46], [-3.81, 2.39, 38.54], [-1.12, 1.45, 37.99], [-1.95, 5.4, 37.07], [-2.77, 3.73, 36.15], [-2.77, 0.92, 35.59], [-1.95, 2.59, 34.67], [-3.81, 2.39, 33.76], [-1.12, 1.45, 33.2], [-1.95, 5.4, 32.28], [-2.79, 3.74, 31.37], [-2.76, 0.92, 30.76], [-1.97, 2.64, 29.9], [-3.83, 2.38, 28.87], [-1.15, 1.6, 28.41], [-1.93, 5.46, 27.53], [-2.72, 3.9, 26.34], [-0.22, 2.99, 45.28], [-7.29, 4.42, 44.27], [-1.2, 4.37, 43.41], [-6.54, 3.38, 42.72], [-7.33, 1.66, 41.84], [-0.07, 5.6, 40.95], [-0.07, 2.79, 40.36], [-7.33, 4.46, 39.46], [-1.12, 4.26, 38.54], [-6.5, 3.33, 37.99], [-7.33, 1.65, 37.07], [-0.08, 5.6, 36.15], [-0.08, 2.79, 35.59], [-7.33, 4.46, 34.67], [-1.12, 4.26, 33.76], [-6.5, 3.33, 33.2], [-7.33, 1.65, 32.28], [-0.07, 5.6, 31.37], [-0.08, 2.79, 30.8], [-7.33, 4.45, 29.9], [-1.19, 4.34, 29.07], [-6.52, 3.3, 28.4], [-7.32, 1.59, 27.62], [-0.02, 5.51, 26.92]], "relaxed_positions_A": [[-2.06, 1.4, 6.56], [-4.04, 5.62, 7.58], [-1.98, 2.59, 7.82], [-0.07, 2.93, 7.74], [-2.08, 4.35, 9.07], [-2.05, 1.46, 9.23], [-4.02, 2.79, 10.58], [-1.93, 5.54, 10.54], [-0.09, 5.61, 10.53], [-2.06, 1.41, 11.96], [-2.06, 4.22, 11.96], [-4.03, 0.0, 13.37], [-1.95, 2.81, 13.37], [-0.08, 2.81, 13.37], [-2.06, 4.22, 14.77], [-2.06, 1.41, 14.77], [-4.03, 2.81, 16.18], [-1.95, 0.0, 16.18], [-0.08, 0.0, 16.18], [-2.06, 1.41, 17.58], [-2.06, 4.22, 17.58], [-4.03, 0.0, 18.99], [-1.95, 2.81, 18.99], [-0.08, 2.81, 18.99], [-2.07, 4.24, 20.4], [-2.07, 1.44, 20.38], [-3.98, 2.8, 21.78], [-1.93, 5.57, 21.84], [-0.07, 5.61, 21.74], [-1.99, 1.44, 23.23], [-2.02, 4.3, 23.23], [-4.06, 5.61, 24.53], [-2.01, 2.58, 24.83], [-0.18, 2.74, 24.96], [-2.28, 1.16, 25.93], [-6.1, 1.4, 6.56], [-0.0, 5.62, 7.58], [-6.02, 2.59, 7.82], [-4.11, 2.93, 7.74], [-6.12, 4.35, 9.07], [-6.09, 1.46, 9.23], [-8.06, 2.79, 10.58], [-5.97, 5.54, 10.54], [-4.13, 5.61, 10.53], [-6.1, 1.41, 11.96], [-6.1, 4.22, 11.96], [-8.06, 0.0, 13.37], [-5.99, 2.81, 13.37], [-4.12, 2.81, 13.37], [-6.1, 4.22, 14.77], [-6.1, 1.41, 14.77], [-8.06, 2.81, 16.18], [-5.99, 0.0, 16.18], [-4.12, 0.0, 16.18], [-6.1, 1.41, 17.58], [-6.1, 4.22, 17.58], [-8.06, 0.0, 18.99], [-5.99, 2.81, 18.99], [-4.12, 2.81, 18.99], [-6.1, 4.21, 20.39], [-6.1, 1.4, 20.42], [-0.02, 2.78, 21.83], [-6.0, 0.01, 21.76], [-4.15, 0.0, 21.81], [-6.17, 1.32, 23.27], [-6.14, 4.13, 23.18], [-8.03, 5.5, 24.52], [-5.89, 2.84, 24.57], [-4.1, 2.71, 24.41], [-5.74, 1.78, 26.36], [-5.62, 4.88, 45.27], [-4.62, 0.69, 44.26], [-6.6, 0.64, 43.4], [-3.86, 5.27, 42.7], [-4.66, 3.56, 41.83], [-5.47, 1.87, 40.93], [-5.48, 4.68, 40.35], [-4.65, 0.74, 39.44], [-6.52, 0.54, 38.53], [-3.83, 5.22, 37.97], [-4.65, 3.55, 37.05], [-5.48, 1.88, 36.13], [-5.48, 4.69, 35.58], [-4.65, 0.74, 34.66], [-6.52, 0.54, 33.74], [-3.83, 5.22, 33.19], [-4.65, 3.55, 32.27], [-5.46, 1.87, 31.36], [-5.45, 4.65, 30.77], [-4.64, 0.72, 29.88], [-6.51, 0.55, 29.07], [-3.89, 5.26, 28.28], [-4.67, 3.51, 27.37], [-5.74, 4.28, 25.85], [-2.93, 1.13, 45.27], [-1.93, 2.56, 44.26], [-3.91, 2.51, 43.4], [-1.17, 1.52, 42.7], [-1.96, 5.43, 41.83], [-2.78, 3.74, 40.93], [-2.78, 0.93, 40.35], [-1.96, 2.61, 39.44], [-3.83, 2.41, 38.53], [-1.13, 1.47, 37.97], [-1.96, 5.42, 37.05], [-2.79, 3.75, 36.13], [-2.79, 0.94, 35.58], [-1.96, 2.61, 34.66], [-3.83, 2.41, 33.74], [-1.13, 1.47, 33.19], [-1.96, 5.42, 32.27], [-2.8, 3.75, 31.37], [-2.78, 0.94, 30.76], [-1.99, 2.66, 29.89], [-3.85, 2.4, 28.87], [-1.16, 1.61, 28.41], [-1.95, 5.48, 27.52], [-2.73, 3.9, 26.36], [-0.23, 3.01, 45.27], [-7.31, 4.44, 44.26], [-1.22, 4.39, 43.4], [-6.55, 3.4, 42.7], [-7.35, 1.68, 41.83], [-0.09, 5.62, 40.93], [-0.09, 2.81, 40.35], [-7.35, 4.49, 39.44], [-1.14, 4.29, 38.53], [-6.52, 3.35, 37.97], [-7.35, 1.68, 37.05], [-0.1, 5.63, 36.13], [-0.1, 2.81, 35.58], [-7.35, 4.49, 34.66], [-1.14, 4.29, 33.74], [-6.52, 3.35, 33.19], [-7.35, 1.68, 32.27], [-0.09, 5.62, 31.37], [-0.1, 2.81, 30.8], [-7.35, 4.47, 29.88], [-1.21, 4.37, 29.08], [-6.53, 3.31, 28.41], [-7.34, 1.61, 27.6], [-0.02, 5.51, 26.94]], "largest_force_eV_per_A": 0.046}, "notes_on_the_results": {"warnings": ["BaTiO₃'s bare levels, and so the dipole, are those of its partly filled plane, and may be far from a real surface's. So may the line-up, where the crystals hardly bond.", "The joined cell has rearranged, moving an atom of O in SnO₂ by 2.5 Å, and another search could end elsewhere.", "The crystals have begun to react or mix, and the values include that. These atoms have lost at least half of their shortest bonds to their own crystal, and are bonded to the other: 1 O of SnO₂ (from Sn to Ti)."]}, "run_times": ["structure search with the learned potential PET-MAD and D3 (142 atoms): 290 s on 16 vCPUs (Intel Xeon).", "r²SCAN+rVV10 potentials and edges of a bulk crystal in our DFT code, 2 runs (5 to 6 atoms): 6 to 7 s each on 16 vCPUs (Intel Xeon).", "HSE06 band edges of a bulk crystal in our DFT code, 2 runs (5 to 6 atoms): 5 to 14 s each on 16 vCPUs (AMD EPYC, Intel Xeon).", "r²SCAN+rVV10 relaxation of a slab in our DFT code, 3 runs (70 to 142 atoms): 43 to 383 s each on 16 vCPUs (AMD EPYC).", "r²SCAN+rVV10 single point of a slab in our DFT code, 3 runs (70 to 142 atoms): 46 to 182 s each on 16 vCPUs (AMD EPYC)."]}